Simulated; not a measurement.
{"series": "On bare Cu₂O(111), one Cu atom takes 1 Cl and then one PMe₃ after another", "what_changes": "their number", "about": "These values are gathered from the members' own records, and the series may have further members that aren't given here. A pair of members is compared in the methods that have both. The methods disagree on it if two put it in opposite orders, each by more than any stated margin, and it's otherwise too close to tell if one is within that margin. Signs are counted likewise. A percentage is null where the mean size is within the margin. Agreement between methods doesn't show that they're right.", "quantities": [{"quantity": "the energy for the atom to leave with its ligands, in eV", "methods_and_checks": ["A model of a step in thermal atomic layer etching. Materials and reagents are varied systematically, so this pair needn't be a known or workable etch. Each value is the energy of its equation's right side less the left, so a large positive one is a very unfavourable step. What isn't in square brackets is a gas. Each gas is the one written molecule, though some would condense or form dimers, as those of Al and Ga do strongly. Plane-wave PAW DFT, with no zero-point terms. Learned potentials proposed the structures, r²SCAN+rVV10 converged them, and any other method is a single point on those. RPBE has no dispersion term, so can put a state that dispersion binds, as it does a large adsorbed molecule, far too high. This sort of step hasn't been checked against measurements on surfaces. With two or more ligands on the atom, one search alone can miss a far lower form. "], "members": [{"member": "1", "note": "[Cu with 1 Cl and 1 PMe₃, 1 H] → [vacancy, 1 H] + CuCl(PMe₃). With 1 Cl and 1 PMe₃, 1 of the surface's own O has changed site. That state's energy includes this, on which the methods can differ much. With 1 Cl and 1 PMe₃, the Cu atom has moved 6.6 Å from its site. In the surface with 1 Cl and 1 PMe₃ on its Cu atom and 1 H on its O atoms, the gap has all but closed in r²SCAN+rVV10, and the methods can differ much over that. Around the vacancy, 1 of the surface's own O has changed site. That state's energy includes this, on which the methods can differ much. In the surface without its Cu atom and with 1 H in its place, the gap has all but closed in r²SCAN+rVV10, and the methods can differ much over that. By a learned potential, the surface with 1 Cl and 1 PMe₃ on its Cu atom and 1 H on its O atoms is metastable by about 0.4 eV. In r²SCAN+rVV10 the vacancy can heal by 0.2 eV. RPBE and rev-vdW-DF2 are less sure here. Its own record lists a doubt.", "r²SCAN+rVV10": 2.94, "HSE06-D3(BJ)": 3.36, "rev-vdW-DF2": 2.45}, {"member": "2", "note": "[Cu with 1 Cl and 2 PMe₃, 1 H] → [vacancy, 1 H] + CuCl(PMe₃)₂. With 1 Cl and 2 PMe₃, 1 of the surface's own O has changed site. That state's energy includes this, on which the methods can differ much. With 1 Cl and 2 PMe₃, the Cu atom has moved 4.9 Å from its site. With 1 Cl and 2 PMe₃, a ligand is mainly bonded to a neighbouring Cu atom. In the surface with 1 Cl and 2 PMe₃ on its Cu atom and 1 H on its O atoms, the gap has all but closed in r²SCAN+rVV10, and the methods can differ much over that. Around the vacancy, 1 of the surface's own O has changed site. That state's energy includes this, on which the methods can differ much. In the surface without its Cu atom and with 1 H in its place, the gap has all but closed in r²SCAN+rVV10, and the methods can differ much over that. By a learned potential, the surface with 1 Cl and 2 PMe₃ on its Cu atom and 1 H on its O atoms is metastable by about 0.9 eV. In r²SCAN+rVV10 the vacancy can heal by 0.2 eV. RPBE, rev-vdW-DF2 and r²SCAN+rVV10 on a finer k-mesh are less sure here. Its own record lists a doubt.", "r²SCAN+rVV10": 3.25, "HSE06-D3(BJ)": 3.54, "rev-vdW-DF2": 2.71, "RPBE": 0.58}]}, {"quantity": "the energy of the whole removal from this site, in eV", "methods_and_checks": ["A model of a step in thermal atomic layer etching. Materials and reagents are varied systematically, so this pair needn't be a known or workable etch. Each value is the energy of its equation's right side less the left, so a large positive one is a very unfavourable step. What isn't in square brackets is a gas. Each gas is the one written molecule, though some would condense or form dimers, as those of Al and Ga do strongly. Plane-wave PAW DFT, with no zero-point terms. Learned potentials proposed the structures, r²SCAN+rVV10 converged them, and any other method is a single point on those. RPBE has no dispersion term, so can put a state that dispersion binds, as it does a large adsorbed molecule, far too high. This sort of step hasn't been checked against measurements on surfaces. With two or more ligands on the atom, one search alone can miss a far lower form. "], "members": [{"member": "1", "note": "[surface] + HCl + PMe₃ → [vacancy, 1 H] + CuCl(PMe₃). Around the vacancy, 1 of the surface's own O has changed site. That state's energy includes this, on which the methods can differ much. In the surface without its Cu atom and with 1 H in its place, the gap has all but closed in r²SCAN+rVV10, and the methods can differ much over that. In r²SCAN+rVV10 the vacancy can heal by 0.2 eV. RPBE and rev-vdW-DF2 are less sure here. Its own record lists a doubt.", "r²SCAN+rVV10": -1.01, "HSE06-D3(BJ)": -0.06, "rev-vdW-DF2": -1.02, "RPBE": -1.4}, {"member": "2", "note": "[surface] + HCl + 2 PMe₃ → [vacancy, 1 H] + CuCl(PMe₃)₂. Around the vacancy, 1 of the surface's own O has changed site. That state's energy includes this, on which the methods can differ much. In the surface without its Cu atom and with 1 H in its place, the gap has all but closed in r²SCAN+rVV10, and the methods can differ much over that. In r²SCAN+rVV10 the vacancy can heal by 0.2 eV. RPBE, rev-vdW-DF2 and r²SCAN+rVV10 on a finer k-mesh are less sure here. Its own record lists a doubt.", "r²SCAN+rVV10": -1.93, "HSE06-D3(BJ)": -0.89, "rev-vdW-DF2": -1.76, "RPBE": -1.78}], "agreement": {"margin": 0.03, "all methods but RPBE": {"on_each_member's_sign": {"agree": 2, "disagree": 0}, "on_each_pair's_order": {"agree": 1, "disagree": 0}}, "all methods": {"on_each_member's_sign": {"agree": 2, "disagree": 0}, "on_each_pair's_order": {"agree": 1, "disagree": 0}}, "HSE06-D3(BJ) against r²SCAN+rVV10": {"on_each_member's_sign": {"agree": 2, "disagree": 0}, "on_each_pair's_order": {"agree": 1, "disagree": 0}, "mean_difference": 0.995, "mean_absolute_difference_as_percent_of_the_mean_size": 67.7, "mean_absolute_difference_in_changes_between_members_as_percent_of_their_mean_size": 9.8}, "rev-vdW-DF2 against r²SCAN+rVV10": {"on_each_member's_sign": {"agree": 2, "disagree": 0}, "on_each_pair's_order": {"agree": 1, "disagree": 0}, "mean_difference": 0.08, "mean_absolute_difference_as_percent_of_the_mean_size": 6.1, "mean_absolute_difference_in_changes_between_members_as_percent_of_their_mean_size": 19.6}, "RPBE against r²SCAN+rVV10": {"on_each_member's_sign": {"agree": 2, "disagree": 0}, "on_each_pair's_order": {"agree": 1, "disagree": 0}, "mean_difference": -0.12, "mean_absolute_difference_as_percent_of_the_mean_size": 18.4, "mean_absolute_difference_in_changes_between_members_as_percent_of_their_mean_size": 58.7}}}, {"quantity": "the energy of the whole removal from the bulk crystal, in eV", "methods_and_checks": ["A model of a step in thermal atomic layer etching. Materials and reagents are varied systematically, so this pair needn't be a known or workable etch. Each value is the energy of its equation's right side less the left, so a large positive one is a very unfavourable step. What isn't in square brackets is a gas. Each gas is the one written molecule, though some would condense or form dimers, as those of Al and Ga do strongly. Plane-wave PAW DFT, with no zero-point terms. Learned potentials proposed the structures, r²SCAN+rVV10 converged them, and any other method is a single point on those. RPBE has no dispersion term, so can put a state that dispersion binds, as it does a large adsorbed molecule, far too high. This sort of step hasn't been checked against measurements on surfaces. With two or more ligands on the atom, one search alone can miss a far lower form. "], "members": [{"member": "1", "note": "[Cu's share of the crystal] + HCl + PMe₃ → CuCl(PMe₃) + 0.5 H₂O. Its own record lists a doubt.", "r²SCAN+rVV10": -0.72, "HSE06-D3(BJ)": -0.76, "rev-vdW-DF2": -0.82, "RPBE": -1.23}, {"member": "2", "note": "[Cu's share of the crystal] + HCl + 2 PMe₃ → CuCl(PMe₃)₂ + 0.5 H₂O. Its own record lists a doubt.", "r²SCAN+rVV10": -1.65, "HSE06-D3(BJ)": -1.59, "rev-vdW-DF2": -1.56, "RPBE": -1.62}], "agreement": {"margin": 0.03, "all methods but RPBE": {"on_each_member's_sign": {"agree": 2, "disagree": 0}, "on_each_pair's_order": {"agree": 1, "disagree": 0}}, "all methods": {"on_each_member's_sign": {"agree": 2, "disagree": 0}, "on_each_pair's_order": {"agree": 1, "disagree": 0}}, "HSE06-D3(BJ) against r²SCAN+rVV10": {"on_each_member's_sign": {"agree": 2, "disagree": 0}, "on_each_pair's_order": {"agree": 1, "disagree": 0}, "mean_difference": 0.01, "mean_absolute_difference_as_percent_of_the_mean_size": 4.2, "mean_absolute_difference_in_changes_between_members_as_percent_of_their_mean_size": 10.8}, "rev-vdW-DF2 against r²SCAN+rVV10": {"on_each_member's_sign": {"agree": 2, "disagree": 0}, "on_each_pair's_order": {"agree": 1, "disagree": 0}, "mean_difference": -0.005, "mean_absolute_difference_as_percent_of_the_mean_size": 8.0, "mean_absolute_difference_in_changes_between_members_as_percent_of_their_mean_size": 20.4}, "RPBE against r²SCAN+rVV10": {"on_each_member's_sign": {"agree": 2, "disagree": 0}, "on_each_pair's_order": {"agree": 1, "disagree": 0}, "mean_difference": -0.24, "mean_absolute_difference_as_percent_of_the_mean_size": 22.8, "mean_absolute_difference_in_changes_between_members_as_percent_of_their_mean_size": 58.1}}}]}